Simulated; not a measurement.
{"formula": "NaBa4Sb3O", "space_group": "I4/mcm", "property": "orbital make-up of the electronic states", "method": {"name": "r²SCAN+rVV10, with Löwdin's projections of the states", "program": "our DFT code", "known_error": "In our tests on 61 crystals, our DFT code and VASP agreed within 0.05 eV on a centre and 1 point on a share nine times in ten, but another choice of orbitals often changes a share by 10 to 60% of itself, and typically moves a centre by 0.1 eV, or by 0.3 for an early metal's d and 0.7 for a metal's p."}, "notes": ["Our DFT code projects the states on free atoms' orbitals, made orthogonal by Löwdin's method, and our own script averages over energy, so counts and shares are approximate.", "A shell's centre is the mean energy of the middle 80% of its filled states, over all its element's atoms, and its marks are the means around their 10% and 90% points. Its count includes its share of the bonds, so a formally empty shell has one too.", "What a shell has below the lowest energy that is counted, as in the 2s bands of N, O and F, is left out, so its count can be short.", "Energies are from the valence-band top, and states are counted down to −12 eV, or −17 for Ba 5p and Sb 5s. A shell may have gaps between its marks, so its centre is a mean and needn't be a level. Weight in a distant band can pull a mark far out, and the centre too.", "The shares of the highest filled and the lowest empty state are means over any states that are degenerate with them. Those within 0.3 eV can differ, since a flatter band nearby can outweigh that state.", "The rest of the states lies in shells that aren't named, such as most elements' outer s, or in no orbital, as between the atoms. Most metals' empty p shells aren't projected on, so their neighbours' counts and shares take in part of that weight.", "The empty d shell of Ba is projected on for the shares, and not for the counts.", "The d shell of Ba is wide enough to take in part of the neighbours' states, so its weight in the filled states can be too high.", "These states are calculated without spin–orbit coupling, which would split Ba 5p and Sb 5p.", "The remaining notes are on the crystal's structure and ground state.", "Without spin–orbit coupling, a narrow gap in r²SCAN+rVV10 of a compound of Sb, Te, Hg or Tl can be too wide as well as too narrow."], "values": {"filled_shells": {"Ba 5p": {"electrons_per_atom": 5.9, "centre_eV": -13.29, "lower_mark_eV": -13.7, "upper_mark_eV": -12.7}, "Sb 5s": {"electrons_per_atom": 1.8, "centre_eV": -8.26, "lower_mark_eV": -9.6, "upper_mark_eV": -7.5}, "Sb 5p": {"electrons_per_atom": 4.5, "centre_eV": -1.39, "lower_mark_eV": -2.6, "upper_mark_eV": -0.6}, "O 2p": {"electrons_per_atom": 5.3, "centre_eV": -2.88, "lower_mark_eV": -3.1, "upper_mark_eV": -2.4}}, "shares_within_0.3_eV_of_the_valence_band_top_percent": {"Sb 5p": 79, "Ba 5d": 18, "the rest": 3}, "shares_within_0.3_eV_of_the_conduction_band_bottom_percent": {"Ba 5d": 46, "Sb 5p": 35, "Sb 5s": 5, "O 2p": 1, "the rest": 12}, "shares_of_the_highest_filled_state_percent": {"Sb 5p": 82, "Ba 5d": 16, "the rest": 2}, "shares_of_the_lowest_empty_state_percent": {"Ba 5d": 48, "Sb 5p": 31, "Sb 5s": 6, "O 2p": 1, "the rest": 15}}, "structure": {"cell": {"a": 8.604, "c": 16.823}, "sites": [["Na", "4c", 0, 0, 0], ["Ba", "16l", 0.1612, 0.6612, 0.1538], ["Sb", "4a", 0, 0, 0.25], ["Sb", "8h", 0.3803, 0.8803, 0], ["O", "4b", 0, 0.5, 0.25]], "relaxed_in": "r²SCAN+rVV10", "starting_structure": "a guess, made by putting other elements into another crystal's structure, and relaxing or resizing it with learned potentials"}, "ground_state": {"method": "r²SCAN+rVV10", "program": "our DFT code", "energy_above_hull_meV_per_atom": 0, "magnetic_order": "none"}, "notes_on_the_results": {"notes": ["The highest energy at which Ba 5p holds most of the states is −12.53 eV, and the next band begins 2.95 eV above that."]}, "run_times": {"this_property": ["Our DFT code, r²SCAN+rVV10 single point with density of states, 2 runs (18 atoms, 4×4×4 k-mesh, 8×8×8 k-mesh for the density of states): 24 to 66 s each on 16 vCPUs.", "Of these, the runs added for the analysis of the shells (methods run: r²SCAN+rVV10) used 18 vCPU-minutes.", "Of these, the runs added for the analysis of the band edges (methods run: r²SCAN+rVV10) used 6.4 vCPU-minutes.", "A calculation may also rest on runs that weren't added for it."]}}